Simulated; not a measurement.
{"formula": "CaFeRhC2", "space_group": "I-4m2", "property": "magnetic ground state among collinear orders", "method": {"name": "r²SCAN", "program": "dft", "known_error": "On metals of V to Ni other than oxides and halides in our tests, it told rightly whether a magnet has a net moment or is an antiferromagnet in 82 of 96, made strong magnets' net moments 14% too large on average, and gave moments to 13 of 22 that have no magnetic order. Its competing phases and elements may have used any of our builds. Put on one zero, their energies agreed within 0.13 meV per atom in nine of ten, but about one magnetic run in fifty ended in another state."}, "notes": ["The moments are spins alone, and a site's is that within a sphere whose radius is about 0.4 of its atom's shortest bond.", "Plain r²SCAN's moments in the antiferromagnetic metals that we tested were about right where the measured ones are large, but 1 to 2 μB too high where those are about 2 μB or less. Plain r²SCAN also gives moments, small or large, to many metals that have no magnetic order."], "caution": "Some of these results are doubtful; see the notes after them.", "structure": {"cell": {"a": 3.569, "c": 10.209}, "sites": [["Ca", "2a", 0, 0, 0], ["Fe", "2c", 0, 0.5, 0.25], ["Rh", "2d", 0, 0.5, 0.75], ["C", "4e", 0, 0, 0.3407]], "relaxed_in": "r²SCAN", "starting_structure": "a guess, made by putting other elements into a known structure and scaling its cell"}, "values": {"magnetic_order": "antiferromagnetic", "kind_of_order_is_decided_in_this_method": true, "net_moment_μB_per_formula_unit": 0.0, "site_moments_μB": {"Fe": [1.23, -1.23]}, "list_of_orders": [{"order": "the ground state's order (spins opposed in half of the Fe–Fe pairs at 3.57 Å)", "energy_meV_per_magnetic_atom": -6.1}, {"order": "no moments", "energy_meV_per_magnetic_atom": 0}]}, "ground_state": {"method": "r²SCAN", "program": "dft", "energy_above_hull_meV_per_atom": 361}, "notes_on_the_results": {"notes": ["By their coarse meshes of k-points, the list's energies can be several meV off.", "Spins are opposed in half of the Fe–Fe pairs at 3.57 Å and in all at 5.05 Å. The spins form alternating (101) layers, 3.4 Å apart.", "This is the lowest state found from 14 collinear starts. The list's distances and energies, per Fe, are from rougher runs with fewer k-points, on the structure relaxed from parallel spins. With the two compared states relaxed and with the full k-points, this state lies 23 meV per Fe below parallel spins.", "In its magnetic order, a distortion strains the crystal by up to 1.6% and shifts atoms by up to 0.08 Å, which is averaged out in the structure that is given.", "In the relaxed state with parallel spins, an ion's moment is under half of its size here, so that difference isn't a coupling of the spins."]}}